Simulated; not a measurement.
{"film": "amorphous In–Ga–Zn oxide (In:Ga:Zn = 4:1:1)", "defect": "one added O", "series": "Added O atoms in amorphous In–Ga–Zn oxide (In:Ga:Zn = 4:1:1), from site to site", "method": "Plane-wave PAW DFT in our DFT code, at the one k-point (¼, ¼, ¼) and at the film's own fixed lattice. r²SCAN found the structures, with the middle of a smooth cutoff at 330 eV in the searches and then at 540 eV. HSE06, DD-PBE0 and HISS are single points at those structures, at 510 eV. DD-PBE0 has 1/ε∞ = 0.257 of exact exchange, by the film's calculated ε∞, and HISS is a double range-separated hybrid. An even number of electrons was relaxed without spin, and then tested for a lower magnetic state in r²SCAN, but in the hybrids only at a peroxide's saddles with a narrow gap. \"HSE06, relaxed\" is no single point, but has each structure converged again in HSE06. At each charge DFT relaxed starting structures about the site. Where a first round of those gave a form of the wanted sort, with an even number of electrons, a learned potential proposed more. The lowest form of that sort was taken, which needn't be the lowest in the cell. Where hops were searched, it then settled, step by step, into any lower minimum that it reaches with its charge kept, either over less than 0.2 eV or, if that minimum is no hop away, by a way no higher than its lowest hop. The film wasn't annealed about it. At −2 the added O is an oxide ion like the rest, and is taken to be the one that is left over when all O are matched to the perfect film's sites by the least movement. At 0 two O are bonded, as a peroxide. The first starts lay within about 3.5 Å of the chosen O, and were followed wherever they relaxed to. The charge −1, which has one hole within 4.2 Å of the added O, was searched from their forms. A single hole counts as trapped if two atoms have at least 0.45 of its spin in r²SCAN, by Hirshfeld's moments. r²SCAN tends to spread a hole, and to distort the film too little about it. It may find none where a hybrid would, and the hybrids' single points may bind one too weakly. That, or a missed form, would make the correlation energy U too low. So a hole was also relaxed in HSE06 directly, with the metals pushed back from one O near the defect, and the spin set there. It began from r²SCAN's lowest minimum, or from the form with no hole, and r²SCAN's starts may include its result. In \"HSE06, relaxed\", levels and comparisons between sites take the lower of the two forms, unless that hole went over 4.2 Å away. Where it's over 0.1 eV the lower, those comparisons leave out the other methods' values that involve this charge, as a film's means always do. They leave out those values in every method where HSE06's hole didn't stay at the defect, and r²SCAN's lies over 0.2 eV above one that spread or went elsewhere. A hop moves the defect by over 1.5 Å, or changes which anions are bonded to each other. It keeps its charge all the way, and in r²SCAN has a barrier back of at least 0.15 eV. Ways on which the charge leaves for a band weren't aimed at, and don't count. An oxide ion often moves by pushing on the next, so any O within 3 Å of it may make that move. But where the spare's own place moves no more than 1.5 Å, it's called a rearrangement, and isn't ranked among the ion's hops. A peroxide's paths were searched without spin, so a lower one on which its two holes part would be missed. A hop's barrier is r²SCAN's highest saddle over the start, with no zero-point energy or correction for images. Where it has several, those within 0.1 eV of that one were tested too, and some lower ones, as where its prefactor is large. So was every saddle at which a peroxide's bond is over 1.6 Å long, or shared with a third O, as the hybrids raise those. Its rate adds the waiting time over any of them that lengthens the wait by a quarter or more in some method. An untested one may still be the slowest. A rate is along that one way, and counts no time in any minimum but the start. A hop's end may fall further. A single hop may be undone, so these aren't the activation energies of diffusion. Climbing-image nudged elastic bands (NEBs) ran towards the likeliest neighbouring minima. A saddle was sought at each hump, and any that converged was relaxed down both sides, until saddles, or NEBs with no hump, joined the two ends, or a few rounds had run. The lowest hops found are given, with each sort of end in turn. Rates are from harmonic transition-state theory with quantum modes and no thermal expansion, times Skodje and Truhlar's tunnelling factor for a parabolic barrier. A prefactor is one saddle's rate divided by exp(−barrier/kT), so it includes the zero-point energy, which the barrier leaves out. Every method's rate has r²SCAN's prefactor, in which any other mode within 15 cm⁻¹ of zero counts as 15. The modes are the whole cell's, at the lower cutoff. Structures and charges are r²SCAN's. A way that was still unjoined after a few rounds of NEBs was dropped, unless those put it under every joined hop, in which case more were run. In, Ga and Zn count as bonded to O, F or N within 2.65, 2.35 and 2.5 Å, and to Cl within 0.35 more. Two anions are bonded within 2.1 Å, or 2.3 with Cl. A metal's count of O leaves out an added O₂. Its bond to O is broken or made if it passes that length by 0.15 Å on both sides.", "film's_making": "The film is modelled by 7 cubic, periodic and stoichiometric cells of 174 atoms, with no surface and no hydrogen of their own. A learned potential cooled each from a melt, at 10 K/ps from 1,900 to 700 K, at no pressure. 1 more of this film's cells was dropped for beginning to crystallise. r²SCAN relaxed the cells to zero pressure, though a cube keeps a shear stress of about 1 GPa, and aged them: it put a vacancy (neutral, and +2) or a proton at each O, or a hydride beside each metal atom, relaxed, undid that and relaxed again, and kept any form that was over 0.04 eV lower with no O–O or metal–metal bond. A wider search can still find lower ones. A sputtered or ALD film isn't made so, and its structure may differ.", "known_errors": "At 14 sites of seven such defects in two compositions, r²SCAN's search was repeated with about twice the starts and paths. Two, of F and Cl in an O's place, found lower starts and hadn't ended. Of the others' 14 lowest barriers, eight stayed within 0.05 eV, and six fell, by 3 to 23%, so a lower hop is often missed. Converged again in cells four times as large, in r²SCAN at the lower cutoff, 13 barriers moved by 0.06 eV (root mean square; 4% of their mean), and one of them by about 20%. Another, which moves 26 atoms, didn't converge there. At the same structures, 94 r²SCAN barriers, none of them O₂'s, differed in VASP by 0.05 eV (root mean square; 4% of their mean), and the oxide ion's by 9%. Against the RPA at the same structures, 131 barriers of F, Cl, N₂ and the oxide ion differed by 8% in r²SCAN, 4% in HSE06, 5% in DD-PBE0 and 14% in HISS (root mean squares, over their mean of 1.3 eV). But 31 of a peroxide were on average 5% under the RPA's in r²SCAN, and 28% over it in HSE06, 33% in DD-PBE0 and 55% in HISS. These defects' prefactors weren't tested, and nor was the harmonic approximation.", "lab_check": "We know of no measured barrier or rate that is surely this defect's, so these values are unchecked.", "cell": {"atoms": "In48 Ga12 Zn12 O102", "side_Å": 13.17, "film's_density_g/cm³": 6.37}, "site": "cell 5, site 103, an O that was chosen at random, apart from its cell's others", "charges": [{"charge": "−2", "start": {"it_is": "an oxide ion", "its_anions": [{"atom": "O", "its_metals_(and_how_many_O_each_has)": "In at 2.01 Å (5 O), In at 2.03 Å (6 O), In at 2.22 Å (6 O)", "Bader_charge_e": -1.28}]}, "other_charges'_lowest_forms,_with_electrons_at_the_conduction_edge": {"0": {"away_Å": 1.6, "over_this_start,_with_that_move_but_no_barrier_eV": {"r²SCAN": 1.23, "HSE06": 1.64, "DD-PBE0": 2.32, "HISS": 2.78, "HSE06, relaxed": 1.7}}, "−1": {"away_Å": 0.9, "over_this_start,_with_that_move_but_no_barrier_eV": {"r²SCAN": 0.72, "HSE06": 1.11, "DD-PBE0": 1.45, "HISS": 1.71, "HSE06, relaxed": 1.14}}}, "search": "22 relaxations at neighbouring places, 22 NEBs and 20 saddles, some of which may be the same, with some steps of its lowest way taken from another search in this cell, whose relaxations and NEBs aren't in these counts", "hops": [{"hop": "the spare oxide ion moves on", "the_spare's_place_moves,_whichever_O_takes_it,_by_Å": 8.27, "saddles_on_the_way": 3, "film's_change": {"furthest_move": "O by 2.23 Å", "move_over_0.5_Å": "10 O, 1 Zn, 2 In and 1 Ga", "bonds_broken": "7 In–O, 1 Ga–O and 2 Zn–O", "bonds_made": "7 In–O, 2 Ga–O and 2 Zn–O"}, "saddle": {"its_unstable_mode_moves_most": "O", "moving_O's_metals": "In at 2.09 Å (5 O), In at 2.22 Å (5 O), In at 2.50 Å (5 O)", "atoms_within_3.5_Å_of_the_moving_O_xyz": "O 0.00 0.00 0.00; In -1.65 -1.12 0.63; In 0.48 2.15 -0.26; In 0.80 -0.57 -2.30; Ga 1.31 0.38 2.14; O 0.11 1.44 -2.22; O 2.20 1.41 0.82; O 2.20 -1.41 1.50; O -2.49 0.41 1.91; In -2.03 0.84 -2.29; O -3.10 -0.40 -0.85; O -0.72 -2.86 1.36; O 2.69 -1.00 -1.54; O -2.18 2.31 -0.80; O 0.19 -0.71 3.30; O -1.13 -0.80 -3.10; O 0.20 1.97 2.77", "imaginary_wavenumber_cm⁻¹": 115}, "end": {"it_is": "an oxide ion", "its_anions": [{"atom": "O", "its_metals_(and_how_many_O_each_has)": "In at 2.05 Å (6 O), In at 2.07 Å (5 O), In at 2.10 Å (5 O)", "Bader_charge_e": -1.28}]}, "end_over_the_start_eV": {"r²SCAN": 0.37, "HSE06": 0.5, "DD-PBE0": 0.51, "HISS": 0.75, "HSE06, relaxed": 0.48}, "barrier_eV": {"r²SCAN": 0.77, "HSE06": 0.92, "DD-PBE0": 0.93, "HISS": 1.2, "HSE06, relaxed": 0.89}, "barrier's_range_across_methods": {"eV": 0.43, "percent_of_their_mean": 45}, "zero-point_change_eV": -0.06, "rates": {"100 °C": {"prefactor_THz": 150.0, "log10_of_the_rate_per_second": {"r²SCAN": 3.7, "HSE06": 1.8, "DD-PBE0": 1.6, "HISS": -2.0, "HSE06, relaxed": 2.1}, "range_in_decades": 5.8}, "250 °C": {"prefactor_THz": 110.0, "log10_of_the_rate_per_second": {"r²SCAN": 6.6, "HSE06": 5.2, "DD-PBE0": 5.1, "HISS": 2.5, "HSE06, relaxed": 5.4}, "range_in_decades": 4.1}, "400 °C": {"prefactor_THz": 98.0, "log10_of_the_rate_per_second": {"r²SCAN": 8.2, "HSE06": 7.1, "DD-PBE0": 7.0, "HISS": 5.0, "HSE06, relaxed": 7.3}, "range_in_decades": 3.2}}, "notes": ["Much of the cell rearranges on the way, so its barrier and prefactor may depend strongly on the cell's size."]}, {"hop": "the spare oxide ion moves on", "the_spare's_place_moves,_whichever_O_takes_it,_by_Å": 3.62, "saddles_on_the_way": 2, "film's_change": {"furthest_move": "O by 2.62 Å", "move_over_0.5_Å": "10 O and 3 In", "bonds_broken": "7 In–O and 2 Ga–O", "bonds_made": "8 In–O, 1 Ga–O and 1 Zn–O"}, "saddle": {"its_unstable_mode_moves_most": "O", "moving_O's_metals": "Ga at 2.08 Å (6 O), In at 2.11 Å (6 O), In at 2.15 Å (5 O)", "atoms_within_3.5_Å_of_the_moving_O_xyz": "O 0.00 0.00 0.00; Ga 0.87 1.53 -1.11; In 0.68 -1.51 1.31; In -1.86 0.47 0.99; O -0.50 -0.11 2.59; O -0.39 2.66 -0.19; O 1.78 0.21 -2.04; O -2.65 0.04 -0.90; In -1.79 -2.06 -0.97; O -0.01 -2.93 -0.12; O 2.18 1.92 0.50; In 0.51 2.59 1.66; O -2.56 -1.67 1.03; O 3.06 -0.98 0.63; O -0.45 1.84 -2.70; Ga 1.03 -1.26 -2.87; Zn -2.14 1.10 -2.33; O -0.67 -1.90 -2.79", "imaginary_wavenumber_cm⁻¹": 67}, "end": {"it_is": "an oxide ion", "its_anions": [{"atom": "O", "its_metals_(and_how_many_O_each_has)": "In at 2.07 Å (6 O), In at 2.16 Å (6 O), In at 2.18 Å (6 O)", "Bader_charge_e": -1.27}]}, "end_over_the_start_eV": {"r²SCAN": 1.0, "HSE06": 1.18, "DD-PBE0": 1.19, "HISS": 1.46}, "barrier_eV": {"r²SCAN": 1.24, "HSE06": 1.48, "DD-PBE0": 1.49, "HISS": 1.83, "HSE06, relaxed": 1.46}, "barrier's_range_across_methods": {"eV": 0.58, "percent_of_their_mean": 39}, "zero-point_change_eV": -0.09, "rates": {"100 °C": {"prefactor_THz": 2700.0, "log10_of_the_rate_per_second": {"r²SCAN": -1.4, "HSE06": -4.5, "DD-PBE0": -4.7, "HISS": -9.2, "HSE06, relaxed": -4.3}, "range_in_decades": 7.9}, "250 °C": {"prefactor_THz": 2000.0, "log10_of_the_rate_per_second": {"r²SCAN": 3.3, "HSE06": 1.1, "DD-PBE0": 0.9, "HISS": -2.3, "HSE06, relaxed": 1.2}, "range_in_decades": 5.6}, "400 °C": {"prefactor_THz": 1700.0, "log10_of_the_rate_per_second": {"r²SCAN": 5.9, "HSE06": 4.2, "DD-PBE0": 4.1, "HISS": 1.6, "HSE06, relaxed": 4.3}, "range_in_decades": 4.4}}, "notes": ["At the end, relaxing in HSE06 led to another structure, with a move of 0.6 Å, so that has no value.", "Its prefactor is unusually large, as the modes are much softer at the saddle. The harmonic rate may be too high, or another of its saddles may limit it.", "Much of the cell rearranges on the way, so its barrier and prefactor may depend strongly on the cell's size."]}], "barriers_of_the_other_hops_that_were_found,_in_r²SCAN_at_the_lower_cutoff_eV": [1.25, 1.61, 1.84, 1.93, 2.04, 2.22], "notes": ["In r²SCAN, another charge's lowest form lies under the top of every hop that was found, so it may sooner change its charge. Doing so in place may take more."]}, {"charge": "0", "start": {"it_is": "a peroxide ion", "bonds": ["O–O at 1.499 Å"], "its_anions": [{"atom": "O", "its_metals_(and_how_many_O_each_has)": "In at 2.12 Å (6 O), In at 2.29 Å (6 O)", "Bader_charge_e": -0.68}, {"atom": "O", "its_metals_(and_how_many_O_each_has)": "Ga at 2.07 Å (6 O), In at 2.17 Å (5 O), In at 2.49 Å (6 O)", "Bader_charge_e": -0.72}]}, "other_charges'_lowest_forms,_with_electrons_at_the_conduction_edge": {"−1": {"away_Å": 1.7, "over_this_start,_with_that_move_but_no_barrier_eV": {"r²SCAN": -0.51, "HSE06": -0.53, "DD-PBE0": -0.88, "HISS": -1.07, "HSE06, relaxed": -0.56}}, "−2": {"away_Å": 1.6, "over_this_start,_with_that_move_but_no_barrier_eV": {"r²SCAN": -1.23, "HSE06": -1.64, "DD-PBE0": -2.32, "HISS": -2.78, "HSE06, relaxed": -1.7}}}, "search": "36 relaxations at neighbouring places, 16 NEBs and 25 saddles, some of which may be the same", "hops": [{"hop": "the O–O bond passes to another pair of O", "saddles_on_the_way": 1, "film's_change": {"furthest_move": "O by 1.74 Å", "move_over_0.5_Å": "4 O and 1 Ga", "bonds_broken": "3 In–O and 1 Ga–O", "bonds_made": "2 In–O"}, "saddle": {"its_unstable_mode_moves_most": "O", "bonds": ["O–O at 1.847 Å"], "its_anions": [{"atom": "O", "its_metals_(and_how_many_O_each_has)": "In at 2.15 Å (7 O), In at 2.33 Å (6 O), In at 2.35 Å (5 O)", "Bader_charge_e": -0.95}, {"atom": "O", "its_metals_(and_how_many_O_each_has)": "Ga at 1.95 Å (4 O), In at 2.14 Å (5 O), In at 2.60 Å (7 O)", "Bader_charge_e": -0.71}], "moving_O's_metals": "Ga at 1.95 Å (4 O), In at 2.14 Å (5 O), In at 2.60 Å (7 O)", "atoms_within_3.5_Å_of_the_moving_O_xyz": "O 0.00 0.00 0.00; O 1.64 0.79 0.31; Ga 0.00 -0.09 1.95; O -1.45 -1.14 -1.06; In -0.89 1.60 -1.10; In 2.30 -1.06 -0.56; O 1.18 -2.30 0.89; O -1.01 1.33 2.53; O -1.08 0.62 -2.90; O 1.35 -1.88 -2.20; O -1.00 -1.43 2.83; O 0.91 2.59 -1.88; O 1.54 -0.24 2.97; In -0.58 -1.51 -3.00", "imaginary_wavenumber_cm⁻¹": 289}, "end": {"it_is": "a peroxide ion", "bonds": ["O–O at 1.471 Å"], "its_anions": [{"atom": "O", "its_metals_(and_how_many_O_each_has)": "In at 2.16 Å (6 O), In at 2.43 Å (5 O), In at 2.50 Å (6 O)", "Bader_charge_e": -0.68}, {"atom": "O", "its_metals_(and_how_many_O_each_has)": "Ga at 1.91 Å (4 O), In at 2.17 Å (5 O)", "Bader_charge_e": -0.72}]}, "end_over_the_start_eV": {"r²SCAN": 0.47, "HSE06": 0.36, "DD-PBE0": 0.35, "HISS": 0.18, "HSE06, relaxed": 0.37}, "barrier_eV": {"r²SCAN": 1.19, "HSE06": 1.62, "DD-PBE0": 1.65, "HISS": 1.92, "HSE06, relaxed": 1.62}, "barrier's_range_across_methods": {"eV": 0.73, "percent_of_their_mean": 46}, "zero-point_change_eV": -0.01, "rates": {"100 °C": {"prefactor_THz": 7.2, "log10_of_the_rate_per_second": {"r²SCAN": -3.3, "HSE06": -9.0, "DD-PBE0": -9.5, "HISS": -13.1, "HSE06, relaxed": -9.0}, "range_in_decades": 9.8}, "250 °C": {"prefactor_THz": 7.0, "log10_of_the_rate_per_second": {"r²SCAN": 1.3, "HSE06": -2.7, "DD-PBE0": -3.1, "HISS": -5.7, "HSE06, relaxed": -2.7}, "range_in_decades": 7.0}, "400 °C": {"prefactor_THz": 7.0, "log10_of_the_rate_per_second": {"r²SCAN": 3.9, "HSE06": 0.7, "DD-PBE0": 0.5, "HISS": -1.6, "HSE06, relaxed": 0.7}, "range_in_decades": 5.5}}}], "barriers_of_the_other_hops_that_were_found,_in_r²SCAN_at_the_lower_cutoff_eV": [1.39, 1.42, 1.56, 1.75], "notes": ["In r²SCAN, HSE06, DD-PBE0, HISS and relaxed HSE06, another charge's lowest form lies under the top of every hop that was found, so it may sooner change its charge in a film that has free electrons. Doing so in place may take more."]}], "note_on_the_runs": "A run of rough relaxations has up to four, with the time of all and the steps of the longest.", "run_times": ["rough r²SCAN relaxations of a search, in our DFT code, 15 runs (175 atoms): 415 to 2,052 s each on 4 vCPUs (AMD EPYC, Intel Xeon).", "rough r²SCAN bands, with their saddles and descents, in our DFT code, 38 runs (175 atoms): 234 to 8,521 s each on 4 vCPUs (AMD EPYC, Intel Xeon).", "r²SCAN saddle search and single point, in our DFT code, 3 runs (175 atoms): 515 to 1,832 s each on 8 vCPUs (Intel Xeon).", "single points in HSE06, DD-PBE0, HISS, with the search for lower states, in our DFT code, 2 runs (175 atoms): 39 to 40 s each on one H100.", "HSE06 saddle search and single point, in our DFT code (175 atoms): 34 s on one H100.", "r²SCAN relaxation and single point, in our DFT code, 3 runs (175 atoms): 187 to 520 s each on 8 vCPUs (AMD EPYC, Intel Xeon).", "HSE06 relaxation and single point, in our DFT code, 2 runs (175 atoms): 23 to 34 s each on one H100.", "the whole cell's rough r²SCAN force constants, by finite differences, in our DFT code, 7 runs (175 atoms): 191 to 244 s each on one H100.", "single points in HSE06, DD-PBE0, HISS, with the search for lower states, in our DFT code, 4 runs (175 atoms): 799 to 2,912 s each on 16 vCPUs (AMD EPYC, Intel Xeon).", "HSE06 saddle search and single point, in our DFT code, 2 runs (175 atoms): 1,127 to 1,130 s each on 16 vCPUs (AMD EPYC).", "HSE06 relaxation and single point, in our DFT code (175 atoms): 603 s on 16 vCPUs (Intel Xeon).", "single points in r²SCAN, HSE06, DD-PBE0, HISS, with the search for lower states, in our DFT code, 3 runs (175 atoms): 60 to 83 s each on one H100."]}